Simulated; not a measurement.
{"material": "P6₃/mmc Al₅C₃N(0001) on Pnma GeS(100)", "family": "junctions of semiconductors and insulators", "design": {"substrate": "GeS", "film": "Al5C3N", "fit": 1}, "method": "One abrupt interface between two stoichiometric slabs in vacuum, at 0 K, with the film strained to the substrate. Indices are on the axes of each space group's standard setting. Each crystal was relaxed beforehand in r²SCAN+rVV10 in VASP. The learned potential PET-MAD ranked its faces and endings, and with D3 chose the arrangement, and but for magnetic metals and some other magnets set the film's thinning and inner displacements and each slab's far face, which DFT holds as they are. r²SCAN+rVV10 in our DFT code (PAW, 480 eV, dipole correction) relaxed up to 6 Å on each side of the interface, and the same atoms of each slab alone, for up to three pairs of endings. The values are those of the pair with the highest work of separation less the cost of its two cuts, which is the potential's less what the bare slabs gain in DFT. Band edges are those of the unstrained bulk crystals in HSE06, plus any spin–orbit shift from r²SCAN in VASP, lined up by the atoms' potentials in each slab's middle, and followed to the interface along any field there.", "check_against_measurements": {"summary": "The valence offsets were compared with published measurements on 103 pairs, whatever face was measured, and the conduction offsets on 40, many of them derived from measured gaps. They were 0.91 and 0.93 eV off (root mean square). Half of the valence offsets were within 0.38 eV, but 19 missed by over 1 eV, and the worst by 3.9 eV. Sorted afterwards, those with a face that is said to be made neutral by a partly filled plane, or with a warning of a field, did no better than predicting no change, and those with a gap of over 6 eV were about 1.2 eV off. The work and the dipole are unchecked. About a fifth of the library was added after this comparison: most of its magnets, ordered alloys and semimetals, every crystal of over 24 atoms, and those with Pr, Nd or a noble gas.", "properties": {"valence offset": {"bar": "missed, with a mean error in a change of 0.92 eV, against a bar of 0.35 and 1.76 for predicting no change", "least_change_taken_as_resolved": "0.95 eV"}, "conduction offset": {"bar": "missed, with a mean error in a change of 0.70 eV, against a bar of 0.35 and 1.42 for predicting no change", "least_change_taken_as_resolved": "0.95 eV"}}}, "warnings": ["Nothing tests how far the two crystals would react in time, or whether this interface could be grown. Other faces, endings or oxygen contents can give very different values."], "substrate": {"formula": "GeS", "space_group": "Pnma", "lattice_lengths_A": [10.519, 3.602, 4.409], "face": "(100)", "cells_in_the_ending": 1, "outer_planes_before_relaxing": "GeS, GeS at 2.5 Å", "on_the_relaxed_bare_face": "each element's outermost atom lies at a depth of 0.0 Å for Ge and 0.3 Å for S", "hse06_gap_eV": 1.69, "r2scan_rvv10_gap_without_spin_orbit_coupling_eV": 1.3, "spin_orbit_coupling_included": true, "bare_ionisation_energy_eV": 5.16, "bare_electron_affinity_eV": 3.47}, "film": {"formula": "Al5C3N", "space_group": "P6_3/mmc", "lattice_lengths_A": [3.322, 3.322, 20.757], "face": "(0001)", "cells_in_the_ending": 1, "outer_planes_before_relaxing": "AlC, Al at 2.2 Å", "on_the_relaxed_bare_face": "each element's outermost atom lies at a depth of 0.0 Å for Al, 0.2 Å for C and 8.3 Å for N", "note": "The lattice lengths are the unstrained crystal's, and the bare levels the strained film's.", "hse06_gap_eV": 2.3, "r2scan_rvv10_gap_without_spin_orbit_coupling_eV": 1.8, "spin_orbit_coupling_included": false, "bare_ionisation_energy_eV": 5.12, "bare_electron_affinity_eV": 2.82}, "fit": "8 cells of Al₅C₃N(0001) on 5 of GeS(100), with [1-100] along [011], in 79.4 Å² and 244 atoms; the film is strained by +5.0% and −1.1% in the plane and −0.7% along its normal", "values": {"valence_offset_eV": -0.04, "conduction_offset_eV": 0.58, "work_of_separation_J_per_m2": 0.47, "shortest_distance_across_A": 2.83, "interface_dipole_eV": -0.08, "alignment": "between types I and II, as the two valence edges are nearly level"}, "standard_errors": {}, "definitions": {"valence_offset_eV": "The film's valence edge less the substrate's.", "conduction_offset_eV": "The film's conduction edge less the substrate's.", "work_of_separation_J_per_m2": "The energy to part the interface into two relaxed slabs, with the film still strained.", "shortest_distance_across_A": "The shortest distance between an atom of the substrate and one of the film.", "interface_dipole_eV": "How far joining raises the film's levels against the substrate's, from where a common vacuum level puts them."}, "search": ["the learned potential PET-MAD, with D3's dispersion, relaxed 32 placings of 2 pairs of endings, and has a work of separation of 0.45 J/m² for this one", "GeS ends, before relaxing and in one cell of its face, in GeS, GeS at 2.5 Å", "Al₅C₃N ends, before relaxing and in one cell of its face, in AlC, Al at 2.2 Å"], "other_endings": ["in the same DFT with Al₅C₃N ending in AlN, AlC at 2.1 Å, which ranks 0.08 J/m² behind: valence offset −0.30 eV, conduction offset +0.32 eV, dipole −0.02 eV and work of separation 0.39 J/m², with a bare ionisation energy of 5.44 eV for Al₅C₃N and N–Ge nearest across (its joined cell's furthest atom, of S, moved 0.29 Å)"], "bonding": "shortest distance across 2.83 Å (Al–Ge, the film's atom first); contacts within 1.17 times their covalent radii and 0.7 Å of both atoms' shortest: none", "structure": {"cell_A": [[3.602, 4.409, 0.0], [-10.806, 8.819, 0.0], [0.0, 0.0, 60.48]], "symbols": "Ge S S Ge Ge S S Ge Ge S S Ge Ge S S Ge Ge S S Ge Ge S S Ge Ge S S Ge Ge S S Ge Ge S S Ge Ge S S Ge Ge S S Ge Ge S S Ge Ge S S Ge Ge S S Ge Ge S S Ge Ge S S Ge Ge S S Ge Ge S S Ge Ge S S Ge Ge S S Ge Ge S S Ge Ge S S Ge Ge S S Ge Ge S S Ge Ge S S Ge Al N Al C Al C Al C Al Al N Al C Al C Al C Al Al N Al C Al C Al C Al Al N Al C Al C Al C Al Al N Al C Al C Al C Al Al N Al C Al C Al C Al Al N Al C Al C Al C Al Al N Al C Al C Al C Al Al N Al C Al C Al C Al Al N Al C Al C Al C Al Al N Al C Al C Al C Al Al N Al C Al C Al C Al Al N Al C Al C Al C Al Al N Al C Al C Al C Al Al N Al C Al C Al C Al Al N Al C Al C Al C Al", "substrate_atoms": 100, "positions_from_the_learned_potential_A": [[-8.11, 7.06, 7.52], [-9.9, 8.66, 7.83], [-4.5, 10.87, 9.86], [-6.3, 9.28, 10.16], [-8.1, 8.24, 12.88], [-6.3, 11.05, 13.18], [-4.5, 8.85, 15.25], [-6.3, 10.44, 15.54], [-8.1, 7.19, 18.14], [-9.91, 8.79, 18.44], [-4.5, 10.99, 20.5], [-6.3, 9.4, 20.8], [-8.1, 8.24, 23.4], [-6.3, 11.05, 23.69], [-4.5, 8.85, 25.76], [-6.3, 10.44, 26.06], [-8.14, 6.94, 28.86], [-9.89, 8.61, 29.05], [-4.55, 10.61, 31.37], [-6.44, 9.11, 31.42], [-0.9, 7.06, 7.52], [-2.7, 8.66, 7.83], [-0.9, 6.47, 9.86], [-2.7, 4.87, 10.16], [-4.5, 3.83, 12.88], [-2.7, 6.64, 13.18], [-0.9, 4.44, 15.25], [-2.7, 6.03, 15.54], [-0.9, 7.19, 18.14], [-2.7, 8.79, 18.44], [-0.9, 6.58, 20.5], [-2.7, 4.99, 20.8], [-4.5, 3.83, 23.4], [-2.7, 6.64, 23.69], [-0.9, 4.44, 25.76], [-2.7, 6.03, 26.06], [-0.9, 7.11, 28.75], [-2.73, 8.65, 29.09], [-0.85, 6.52, 31.11], [-2.64, 4.96, 31.45], [-4.5, 7.06, 7.52], [-6.3, 8.66, 7.83], [-4.5, 6.47, 9.86], [-2.7, 9.28, 10.16], [-4.5, 8.24, 12.88], [-6.3, 6.64, 13.18], [-4.5, 4.44, 15.25], [-6.3, 6.03, 15.54], [-4.5, 7.19, 18.14], [-6.3, 8.79, 18.44], [-4.5, 6.58, 20.5], [-2.7, 9.4, 20.8], [-4.5, 8.24, 23.4], [-6.3, 6.64, 23.69], [-4.5, 4.44, 25.76], [-6.3, 6.03, 26.06], [-4.52, 7.01, 28.85], [-6.37, 8.57, 29.06], [-4.55, 6.48, 31.29], [-2.66, 9.11, 31.53], [-8.11, 11.46, 7.52], [0.9, 4.25, 7.83], [-8.1, 10.87, 9.86], [-9.9, 9.28, 10.16], [2.7, 3.83, 12.88], [0.9, 2.24, 13.18], [-8.1, 8.85, 15.25], [0.9, 1.63, 15.54], [-8.1, 11.6, 18.14], [0.9, 4.38, 18.44], [-8.1, 10.99, 20.5], [-9.91, 9.4, 20.8], [2.7, 3.83, 23.4], [0.9, 2.24, 23.69], [-8.1, 8.85, 25.76], [0.9, 1.63, 26.06], [-8.11, 11.46, 28.7], [0.94, 4.32, 28.98], [-8.12, 10.88, 31.04], [-9.92, 9.32, 31.38], [-0.9, 2.65, 7.52], [-2.7, 4.25, 7.83], [-0.9, 2.06, 9.86], [0.9, 4.87, 10.16], [-0.9, 3.83, 12.88], [-2.7, 2.24, 13.18], [2.7, 4.44, 15.25], [0.9, 6.03, 15.54], [-0.9, 2.78, 18.14], [-2.7, 4.38, 18.44], [-0.9, 2.17, 20.5], [0.9, 4.99, 20.8], [-0.9, 3.83, 23.4], [-2.7, 2.24, 23.69], [2.7, 4.44, 25.76], [0.9, 6.03, 26.06], [-0.89, 2.74, 28.74], [-2.7, 4.34, 29.12], [-0.85, 2.15, 31.08], [0.96, 4.88, 31.33], [-0.71, 1.05, 52.82], [-7.14, 12.47, 52.96], [-7.14, 12.47, 50.96], [-0.72, 1.04, 50.65], [-0.7, 1.06, 48.74], [-7.18, 12.43, 47.75], [-9.6, 9.46, 46.76], [-9.58, 9.48, 44.85], [-7.21, 12.39, 44.57], [-9.58, 9.48, 42.6], [-7.21, 12.39, 42.6], [-7.21, 12.39, 40.63], [-9.58, 9.48, 40.35], [-9.59, 9.47, 38.44], [-7.17, 12.43, 37.47], [-0.69, 1.05, 36.47], [-0.71, 1.05, 34.52], [-7.13, 12.47, 34.29], [-3.41, 3.26, 52.82], [0.96, 5.85, 52.96], [0.97, 5.86, 50.96], [-3.42, 3.25, 50.65], [-3.41, 3.27, 48.74], [0.92, 5.81, 47.75], [-1.5, 2.85, 46.76], [-1.48, 2.87, 44.85], [0.89, 5.77, 44.57], [-1.48, 2.87, 42.6], [0.9, 5.77, 42.6], [0.9, 5.77, 40.63], [-1.47, 2.87, 40.35], [-1.49, 2.85, 38.44], [0.93, 5.81, 37.46], [-3.4, 3.28, 36.47], [-3.42, 3.24, 34.54], [0.96, 5.86, 34.34], [-0.26, 4.36, 52.82], [0.51, 2.55, 52.96], [0.52, 2.55, 50.96], [-0.27, 4.35, 50.65], [-0.25, 4.37, 48.74], [0.47, 2.5, 47.75], [1.65, 3.95, 46.76], [1.67, 3.97, 44.85], [0.44, 2.47, 44.57], [1.67, 3.97, 42.6], [0.45, 2.47, 42.6], [0.45, 2.47, 40.63], [1.68, 3.97, 40.35], [1.66, 3.95, 38.44], [0.48, 2.51, 37.46], [-0.26, 4.38, 36.47], [-0.27, 4.35, 34.53], [0.52, 2.55, 34.33], [-6.11, 5.46, 52.82], [-1.74, 8.06, 52.96], [-1.74, 8.06, 50.96], [-6.12, 5.45, 50.65], [-6.11, 5.47, 48.74], [-1.78, 8.02, 47.75], [-4.2, 5.05, 46.76], [-4.18, 5.08, 44.85], [-1.81, 7.98, 44.57], [-4.18, 5.07, 42.6], [-1.81, 7.98, 42.6], [-1.8, 7.98, 40.63], [-4.17, 5.08, 40.35], [-4.2, 5.07, 38.43], [-1.77, 8.03, 37.45], [-6.1, 5.49, 36.42], [-6.11, 5.47, 34.46], [-1.74, 8.04, 34.27], [-2.96, 6.56, 52.82], [-2.19, 4.75, 52.96], [-2.19, 4.75, 50.96], [-2.97, 6.55, 50.65], [-2.96, 6.57, 48.74], [-2.23, 4.71, 47.75], [-1.05, 6.16, 46.76], [-1.03, 6.18, 44.85], [-2.26, 4.67, 44.57], [-1.03, 6.17, 42.6], [-2.26, 4.67, 42.6], [-2.25, 4.67, 40.63], [-1.02, 6.18, 40.35], [-1.04, 6.16, 38.44], [-2.22, 4.72, 37.47], [-2.95, 6.57, 36.45], [-2.96, 6.54, 34.5], [-2.19, 4.73, 34.27], [-8.81, 7.67, 52.82], [-4.44, 10.26, 52.96], [-4.44, 10.27, 50.96], [-8.82, 7.66, 50.65], [-8.81, 7.67, 48.74], [-4.48, 10.22, 47.75], [-6.9, 7.26, 46.76], [-6.88, 7.28, 44.85], [-4.51, 10.18, 44.57], [-6.88, 7.28, 42.6], [-4.51, 10.18, 42.6], [-4.5, 10.18, 40.63], [-6.88, 7.28, 40.35], [-6.87, 7.27, 38.43], [-4.46, 10.23, 37.46], [-8.79, 7.67, 36.48], [-8.81, 7.68, 34.55], [-4.44, 10.31, 34.21], [-5.66, 8.77, 52.82], [-4.89, 6.96, 52.96], [-4.89, 6.96, 50.96], [-5.67, 8.76, 50.65], [-5.66, 8.78, 48.74], [-4.93, 6.91, 47.75], [-3.75, 8.36, 46.76], [-3.73, 8.38, 44.85], [-4.96, 6.88, 44.57], [-3.73, 8.38, 42.6], [-4.96, 6.88, 42.6], [-4.96, 6.88, 40.63], [-3.72, 8.38, 40.35], [-3.73, 8.37, 38.43], [-4.91, 6.92, 37.44], [-5.61, 8.79, 36.44], [-5.64, 8.78, 34.49], [-4.87, 6.97, 34.21], [-8.36, 10.97, 52.82], [-7.59, 9.16, 52.96], [-7.59, 9.16, 50.96], [-8.37, 10.96, 50.65], [-8.36, 10.98, 48.74], [-7.63, 9.12, 47.75], [-6.45, 10.57, 46.76], [-6.43, 10.59, 44.85], [-7.66, 9.08, 44.57], [-6.43, 10.58, 42.6], [-7.66, 9.08, 42.6], [-7.66, 9.08, 40.63], [-6.43, 10.59, 40.35], [-6.44, 10.56, 38.44], [-7.61, 9.13, 37.46], [-8.34, 10.99, 36.47], [-8.36, 10.97, 34.52], [-7.58, 9.16, 34.32]], "relaxed_positions_A": [[-8.11, 7.06, 7.52], [-9.9, 8.66, 7.83], [-4.5, 10.87, 9.86], [-6.3, 9.28, 10.16], [-8.1, 8.24, 12.88], [-6.3, 11.05, 13.18], [-4.5, 8.85, 15.25], [-6.3, 10.44, 15.54], [-8.1, 7.19, 18.14], [-9.91, 8.79, 18.44], [-4.5, 10.99, 20.5], [-6.3, 9.4, 20.8], [-8.1, 8.24, 23.4], [-6.3, 11.05, 23.69], [-4.5, 8.85, 25.76], [-6.3, 10.44, 26.06], [-8.14, 6.94, 28.87], [-9.88, 8.61, 29.06], [-4.55, 10.65, 31.32], [-6.45, 9.15, 31.4], [-0.9, 7.06, 7.52], [-2.7, 8.66, 7.83], [-0.9, 6.47, 9.86], [-2.7, 4.87, 10.16], [-4.5, 3.83, 12.88], [-2.7, 6.64, 13.18], [-0.9, 4.44, 15.25], [-2.7, 6.03, 15.54], [-0.9, 7.19, 18.14], [-2.7, 8.79, 18.44], [-0.9, 6.58, 20.5], [-2.7, 4.99, 20.8], [-4.5, 3.83, 23.4], [-2.7, 6.64, 23.69], [-0.9, 4.44, 25.76], [-2.7, 6.03, 26.06], [-0.88, 7.15, 28.74], [-2.73, 8.66, 29.06], [-0.82, 6.54, 31.08], [-2.62, 5.01, 31.46], [-4.5, 7.06, 7.52], [-6.3, 8.66, 7.83], [-4.5, 6.47, 9.86], [-2.7, 9.28, 10.16], [-4.5, 8.24, 12.88], [-6.3, 6.64, 13.18], [-4.5, 4.44, 15.25], [-6.3, 6.03, 15.54], [-4.5, 7.19, 18.14], [-6.3, 8.79, 18.44], [-4.5, 6.58, 20.5], [-2.7, 9.4, 20.8], [-4.5, 8.24, 23.4], [-6.3, 6.64, 23.69], [-4.5, 4.44, 25.76], [-6.3, 6.03, 26.06], [-4.51, 7.03, 28.84], [-6.37, 8.56, 29.05], [-4.54, 6.49, 31.26], [-2.66, 9.14, 31.5], [-8.11, 11.46, 7.52], [0.9, 4.25, 7.83], [-8.1, 10.87, 9.86], [-9.9, 9.28, 10.16], [2.7, 3.83, 12.88], [0.9, 2.24, 13.18], [-8.1, 8.85, 15.25], [0.9, 1.63, 15.54], [-8.1, 11.6, 18.14], [0.9, 4.38, 18.44], [-8.1, 10.99, 20.5], [-9.91, 9.4, 20.8], [2.7, 3.83, 23.4], [0.9, 2.24, 23.69], [-8.1, 8.85, 25.76], [0.9, 1.63, 26.06], [-8.11, 11.49, 28.69], [0.94, 4.34, 28.96], [-8.14, 10.9, 31.03], [-9.93, 9.33, 31.38], [-0.9, 2.65, 7.52], [-2.7, 4.25, 7.83], [-0.9, 2.06, 9.86], [0.9, 4.87, 10.16], [-0.9, 3.83, 12.88], [-2.7, 2.24, 13.18], [2.7, 4.44, 15.25], [0.9, 6.03, 15.54], [-0.9, 2.78, 18.14], [-2.7, 4.38, 18.44], [-0.9, 2.17, 20.5], [0.9, 4.99, 20.8], [-0.9, 3.83, 23.4], [-2.7, 2.24, 23.69], [2.7, 4.44, 25.76], [0.9, 6.03, 26.06], [-0.89, 2.77, 28.73], [-2.69, 4.36, 29.11], [-0.85, 2.15, 31.07], [0.97, 4.91, 31.32], [-0.71, 1.06, 52.82], [-7.14, 12.47, 52.96], [-7.14, 12.48, 50.95], [-0.71, 1.05, 50.64], [-0.7, 1.07, 48.73], [-7.18, 12.43, 47.75], [-9.6, 9.47, 46.76], [-9.58, 9.49, 44.84], [-7.21, 12.39, 44.56], [-9.58, 9.48, 42.59], [-7.21, 12.39, 42.59], [-7.2, 12.39, 40.63], [-9.57, 9.49, 40.35], [-9.59, 9.47, 38.43], [-7.17, 12.43, 37.45], [-0.69, 1.06, 36.45], [-0.72, 1.04, 34.52], [-7.13, 12.47, 34.27], [-3.41, 3.26, 52.82], [0.97, 5.86, 52.96], [0.97, 5.86, 50.95], [-3.41, 3.25, 50.64], [-3.4, 3.27, 48.73], [0.93, 5.82, 47.75], [-1.49, 2.86, 46.76], [-1.47, 2.88, 44.84], [0.9, 5.78, 44.56], [-1.48, 2.87, 42.59], [0.9, 5.78, 42.59], [0.9, 5.78, 40.63], [-1.47, 2.88, 40.35], [-1.49, 2.85, 38.43], [0.93, 5.82, 37.45], [-3.4, 3.28, 36.46], [-3.43, 3.24, 34.53], [0.96, 5.85, 34.33], [-0.26, 4.37, 52.82], [0.52, 2.55, 52.96], [0.52, 2.56, 50.95], [-0.26, 4.36, 50.64], [-0.25, 4.37, 48.73], [0.48, 2.51, 47.75], [1.66, 3.96, 46.76], [1.68, 3.98, 44.84], [0.45, 2.47, 44.56], [1.68, 3.97, 42.59], [0.45, 2.47, 42.59], [0.45, 2.47, 40.63], [1.68, 3.98, 40.35], [1.66, 3.96, 38.43], [0.48, 2.51, 37.45], [-0.26, 4.38, 36.46], [-0.27, 4.35, 34.52], [0.51, 2.55, 34.31], [-6.11, 5.47, 52.82], [-1.73, 8.06, 52.96], [-1.73, 8.07, 50.95], [-6.12, 5.46, 50.64], [-6.1, 5.48, 48.73], [-1.78, 8.02, 47.75], [-4.2, 5.06, 46.76], [-4.18, 5.08, 44.84], [-1.8, 7.98, 44.56], [-4.18, 5.08, 42.59], [-1.8, 7.98, 42.59], [-1.8, 7.98, 40.63], [-4.17, 5.08, 40.35], [-4.19, 5.07, 38.43], [-1.77, 8.03, 37.43], [-6.1, 5.49, 36.42], [-6.11, 5.47, 34.47], [-1.74, 8.04, 34.27], [-2.96, 6.57, 52.82], [-2.18, 4.76, 52.96], [-2.18, 4.76, 50.95], [-2.96, 6.56, 50.64], [-2.95, 6.58, 48.73], [-2.23, 4.71, 47.75], [-1.04, 6.16, 46.76], [-1.02, 6.18, 44.84], [-2.25, 4.68, 44.56], [-1.03, 6.18, 42.59], [-2.25, 4.68, 42.59], [-2.25, 4.68, 40.63], [-1.02, 6.18, 40.35], [-1.04, 6.16, 38.43], [-2.22, 4.72, 37.45], [-2.95, 6.58, 36.43], [-2.96, 6.55, 34.49], [-2.2, 4.72, 34.25], [-8.81, 7.67, 52.82], [-4.44, 10.27, 52.96], [-4.43, 10.27, 50.95], [-8.82, 7.66, 50.64], [-8.81, 7.68, 48.73], [-4.48, 10.23, 47.75], [-6.9, 7.26, 46.76], [-6.88, 7.29, 44.84], [-4.5, 10.19, 44.56], [-6.88, 7.28, 42.59], [-4.5, 10.19, 42.59], [-4.5, 10.19, 40.63], [-6.87, 7.29, 40.35], [-6.88, 7.27, 38.43], [-4.46, 10.23, 37.44], [-8.8, 7.68, 36.46], [-8.82, 7.68, 34.54], [-4.45, 10.31, 34.23], [-5.66, 8.77, 52.82], [-4.89, 6.96, 52.96], [-4.88, 6.96, 50.95], [-5.67, 8.76, 50.64], [-5.65, 8.78, 48.73], [-4.93, 6.92, 47.75], [-3.75, 8.37, 46.76], [-3.72, 8.39, 44.84], [-4.96, 6.88, 44.56], [-3.73, 8.38, 42.59], [-4.95, 6.88, 42.59], [-4.95, 6.88, 40.63], [-3.72, 8.39, 40.35], [-3.73, 8.38, 38.43], [-4.91, 6.93, 37.43], [-5.62, 8.79, 36.43], [-5.64, 8.77, 34.48], [-4.87, 6.96, 34.2], [-8.36, 10.98, 52.82], [-7.59, 9.17, 52.96], [-7.59, 9.17, 50.95], [-8.37, 10.97, 50.64], [-8.36, 10.99, 48.73], [-7.63, 9.12, 47.75], [-6.45, 10.57, 46.76], [-6.43, 10.59, 44.84], [-7.66, 9.09, 44.56], [-6.43, 10.59, 42.59], [-7.66, 9.09, 42.59], [-7.65, 9.09, 40.63], [-6.42, 10.59, 40.35], [-6.44, 10.57, 38.43], [-7.61, 9.13, 37.44], [-8.34, 10.99, 36.45], [-8.37, 10.97, 34.51], [-7.59, 9.16, 34.31]], "largest_force_eV_per_A": 0.04}, "run_times": ["structure search with the learned potential PET-MAD and D3 (244 atoms): 673 s on 16 vCPUs (AMD EPYC).", "r²SCAN+rVV10 potentials and edges of a bulk crystal in our DFT code, 2 runs (8 to 18 atoms): 6 to 10 s each on 16 vCPUs (AMD EPYC, Intel Xeon).", "HSE06 band edges of a bulk crystal in our DFT code, 2 runs (8 to 18 atoms): 6 to 8 s each on 16 vCPUs (AMD EPYC).", "r²SCAN+rVV10 relaxation of a slab in our DFT code, 5 runs (100 to 244 atoms): 97 to 1,215 s each on 16 vCPUs (AMD EPYC, Intel Xeon).", "r²SCAN+rVV10 single point of a slab in our DFT code, 5 runs (100 to 244 atoms): 37 to 749 s each on 16 vCPUs (AMD EPYC, Intel Xeon)."]}